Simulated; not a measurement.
{"series": "Adsorption of the hydrogen halides on fluorinated monoclinic HfO₂(-111), with 18.3 F per nm², beyond DFT", "what_changes": "the halogen", "about": "These values are gathered from the members' own records, and the series may have further members that aren't given here. A pair of members is compared in the methods that have both. The methods disagree on it if two put it in opposite orders, each by more than any stated margin, and it's otherwise too close to tell if one is within that margin. Signs are counted likewise. A percentage is null where the mean size is within the margin. Agreement between methods doesn't show that they're right.", "quantities": [{"quantity": "adsorption energy, in eV", "methods_and_checks": ["Plane-wave PAW DFT, with one adsorbate in a periodic slab's cell. A learned potential proposed the poses, r²SCAN+rVV10 relaxed the best, and the other functionals took its lowest structure, which they relaxed again on metals and left as it was elsewhere, so another form may be lower in them. Each value is for the lowest structure found in which the adsorbate stays whole, counted from the clean slab and the free adsorbate, and is negative for binding. A member that reacted in every start, or in effect in its lowest structure, is missing. Reactions weren't searched for and no barrier was calculated, so a member with no remark on a lower product may be only metastable too. Members can also differ in their cell, as each one's coverage shows, and unlike surfaces in their slab's thickness and in how fully they're ended. The methods beyond DFT are single points on r²SCAN+rVV10's structures. The RPA takes the whole slab and PBEsol's orbitals, and rSE adds renormalised single excitations. A CCSD(T)-corrected value is RPA+rSE's on the slab, or failing that r²SCAN+rVV10's, plus CCSD(T)'s difference from it on a capped cluster."], "members": [{"member": "HF", "note": "0.8 per nm²; F bonded to the surface's Hf at 2.25 Å, hydrogen-bonded, with 1 Hf–F bond of the slab opened; counted from a metastable form of the clean slab; in r²SCAN+rVV10 its class is unchecked against measurements; in RPA+rSE its class is unchecked against measurements", "RPA+rSE": -0.74, "RPA": -0.64, "r²SCAN+rVV10": -0.82, "rev-vdW-DF2": -0.62, "RPBE-D3": -0.36, "HSE06-D3": -0.71, "ωB97M-V": -0.73}, {"member": "HCl", "note": "0.8 per nm²; Cl bonded to the surface's Hf at 3.02 Å, hydrogen-bonded, with 1 Hf–F bond of the slab opened; counted from a metastable form of the clean slab; in r²SCAN+rVV10 its class is unchecked against measurements; in RPA+rSE its class is unchecked against measurements", "RPA+rSE": -0.36, "RPA": -0.29, "r²SCAN+rVV10": -0.4, "rev-vdW-DF2": -0.28, "RPBE-D3": -0.14, "HSE06-D3": -0.42, "ωB97M-V": -0.36}, {"member": "HBr", "note": "0.8 per nm²; Br partly bonded to the surface's Hf at 3.38 Å; counted from a metastable form of the clean slab; in r²SCAN+rVV10 its class is unchecked against measurements; in RPA+rSE its class is unchecked against measurements", "RPA+rSE": -0.36, "RPA": -0.27, "r²SCAN+rVV10": -0.37, "rev-vdW-DF2": -0.25, "RPBE-D3": -0.14, "HSE06-D3": -0.39, "ωB97M-V": -0.38}], "agreement": {"margin": 0.05, "all methods": {"on_each_member's_sign": {"agree": 3, "disagree": 0}, "on_each_pair's_order": {"agree": 2, "disagree": 0, "too_close_to_tell": 1}}, "RPA against RPA+rSE": {"on_each_member's_sign": {"agree": 3, "disagree": 0}, "on_each_pair's_order": {"agree": 2, "disagree": 0, "too_close_to_tell": 1}, "mean_difference": 0.0867, "mean_absolute_difference_as_percent_of_the_mean_size": 17.8, "mean_absolute_difference_in_changes_between_members_as_percent_of_their_mean_size": 7.9}, "r²SCAN+rVV10 against RPA+rSE": {"on_each_member's_sign": {"agree": 3, "disagree": 0}, "on_each_pair's_order": {"agree": 2, "disagree": 0, "too_close_to_tell": 1}, "mean_difference": -0.0433, "mean_absolute_difference_as_percent_of_the_mean_size": 8.9, "mean_absolute_difference_in_changes_between_members_as_percent_of_their_mean_size": 18.4}, "rev-vdW-DF2 against RPA+rSE": {"on_each_member's_sign": {"agree": 3, "disagree": 0}, "on_each_pair's_order": {"agree": 2, "disagree": 0, "too_close_to_tell": 1}, "mean_difference": 0.103, "mean_absolute_difference_as_percent_of_the_mean_size": 21.2, "mean_absolute_difference_in_changes_between_members_as_percent_of_their_mean_size": 10.5}, "RPBE-D3 against RPA+rSE": {"on_each_member's_sign": {"agree": 3, "disagree": 0}, "on_each_pair's_order": {"agree": 2, "disagree": 0, "too_close_to_tell": 1}, "mean_difference": 0.273, "mean_absolute_difference_as_percent_of_the_mean_size": 56.2, "mean_absolute_difference_in_changes_between_members_as_percent_of_their_mean_size": 42.1}, "HSE06-D3 against RPA+rSE": {"on_each_member's_sign": {"agree": 3, "disagree": 0}, "on_each_pair's_order": {"agree": 2, "disagree": 0, "too_close_to_tell": 1}, "mean_difference": -0.02, "mean_absolute_difference_as_percent_of_the_mean_size": 8.2, "mean_absolute_difference_in_changes_between_members_as_percent_of_their_mean_size": 23.7}, "ωB97M-V against RPA+rSE": {"on_each_member's_sign": {"agree": 3, "disagree": 0}, "on_each_pair's_order": {"agree": 2, "disagree": 0, "too_close_to_tell": 1}, "mean_difference": -0.00333, "mean_absolute_difference_as_percent_of_the_mean_size": 2.1, "mean_absolute_difference_in_changes_between_members_as_percent_of_their_mean_size": 7.9}}}]}